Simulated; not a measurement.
{"series": "Adsorption of the methylsilanes on Ru(0001), with a full layer of H in fcc hollows", "what_changes": "the number of methyl groups", "about": "These values are gathered from the members' own records, and the series may have further members that aren't given here. A pair of members is compared in the methods that have both. The methods disagree on it if two put it in opposite orders, each by more than any stated margin, and it's otherwise too close to tell if one is within that margin. Signs are counted likewise. A percentage is null where the mean size is within the margin. Agreement between methods doesn't show that they're right.", "quantities": [{"quantity": "adsorption energy, in eV", "methods_and_checks": ["Plane-wave PAW DFT, with one adsorbate in a periodic slab's cell. A learned potential proposed the poses, r²SCAN+rVV10 relaxed the best, and the other functionals took its lowest structure, which they relaxed again on metals and left as it was elsewhere, so another form may be lower in them. Each value is for the lowest structure found in which the adsorbate stays whole, counted from the clean slab and the free adsorbate, and is negative for binding. A member that reacted in every start, or in effect in its lowest structure, is missing. Reactions weren't searched for and no barrier was calculated, so a member with no remark on a lower product may be only metastable too. Members can also differ in their cell, as each one's coverage shows, and unlike surfaces in their slab's thickness and in how fully they're ended."], "members": [{"member": "SiH4", "note": "1.0 per nm²; no bond to the surface; its class is unchecked against measurements", "r²SCAN+rVV10": -0.22, "rev-vdW-DF2": -0.19, "vdW-DF2": -0.19}, {"member": "SiHMe3", "note": "1.0 per nm²; no bond to the surface; its class is unchecked against measurements", "r²SCAN+rVV10": -0.38, "rev-vdW-DF2": -0.33, "vdW-DF2": -0.32}, {"member": "SiMe4", "note": "1.0 per nm²; no bond to the surface; its class is unchecked against measurements", "r²SCAN+rVV10": -0.4, "rev-vdW-DF2": -0.34, "vdW-DF2": -0.35}], "agreement": {"margin": 0.05, "all methods": {"on_each_member's_sign": {"agree": 3, "disagree": 0}, "on_each_pair's_order": {"agree": 2, "disagree": 0, "too_close_to_tell": 1}}, "rev-vdW-DF2 against r²SCAN+rVV10": {"on_each_member's_sign": {"agree": 3, "disagree": 0}, "on_each_pair's_order": {"agree": 2, "disagree": 0, "too_close_to_tell": 1}, "mean_difference": 0.0467, "mean_absolute_difference_as_percent_of_the_mean_size": 14.0, "mean_absolute_difference_in_changes_between_members_as_percent_of_their_mean_size": 16.7}, "vdW-DF2 against r²SCAN+rVV10": {"on_each_member's_sign": {"agree": 3, "disagree": 0}, "on_each_pair's_order": {"agree": 2, "disagree": 0, "too_close_to_tell": 1}, "mean_difference": 0.0467, "mean_absolute_difference_as_percent_of_the_mean_size": 14.0, "mean_absolute_difference_in_changes_between_members_as_percent_of_their_mean_size": 16.7}}}]}